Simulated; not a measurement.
{"formula": "Ag3HfS4", "space_group": "P-43m", "property": "orbital make-up of the electronic states", "method": {"name": "r²SCAN+rVV10, with Löwdin's projections of the states", "program": "our DFT code", "known_error": "In our tests on 61 crystals, our DFT code and VASP agreed within 0.05 eV on a centre and 1 point on a share nine times in ten, but another choice of orbitals often changes a share by 10 to 60% of itself, and typically moves a centre by 0.1 eV, or by 0.3 for an early metal's d and 0.7 for a metal's p."}, "notes": ["Our DFT code projects the states on free atoms' orbitals, made orthogonal by Löwdin's method, and our own script averages over energy, so counts and shares are approximate.", "A shell's centre is the mean energy of the middle 80% of its filled states, over all its element's atoms, and its marks are the means around their 10% and 90% points. Its count includes its share of the bonds, so a formally empty shell has one too.", "Energies are from the Fermi level, and states are counted down to −12 eV, or −17 for Hf 5d and S 3p. A shell may have gaps between its marks, so its centre is a mean and needn't be a level. Weight in a distant band can pull a mark far out, and the centre too.", "Densities of states are of both spins, and are converged to about 5%, except beside narrow peaks and in dips. Those at the Fermi level are averaged over about 0.1 eV, so beside a steep edge they take in its tail.", "The rest of the states lies in shells that aren't named, such as most elements' outer s, or in no orbital, as between the atoms. Most metals' empty p shells aren't projected on, so their neighbours' counts and shares take in part of that weight.", "These states are calculated without spin–orbit coupling, which would split Hf 5d."], "structure": {"cell": {"a": 6.044}, "sites": [["Ag", "3c", 0, 0.5, 0.5], ["Hf", "1b", 0.5, 0.5, 0.5], ["S", "4e", 0.2711, 0.2711, 0.2711]], "relaxed_in": "r²SCAN+rVV10", "starting_structure": "a guess, made by putting other elements into a known structure and scaling its cell"}, "values": {"filled_shells": {"Ag 4d": {"electrons_per_atom": 9.7, "centre_eV": -3.42, "lower_mark_eV": -4.6, "upper_mark_eV": -1.4}, "Hf 5d": {"electrons_per_atom": 3.0, "centre_eV": null, "lower_mark_eV": null, "upper_mark_eV": -1.1}, "S 3p": {"electrons_per_atom": 4.7, "centre_eV": -2.4, "lower_mark_eV": -4.5, "upper_mark_eV": -0.3}}, "states_at_the_fermi_level_per_eV_per_atom": 0.7, "mean_states_per_eV_per_atom_in_ranges_from_the_fermi_level": {"−1.5 to 0 eV": 0.88, "−0.3 to 0 eV": 1.32, "0 to 0.3 eV": 0.41, "0 to 1.5 eV": 0.084}, "shares_at_the_fermi_level_percent": {"S 3p": 68, "Ag 4d": 27, "Hf 5d": 2, "the rest": 4}, "states_at_the_fermi_level_per_eV_per_atom_of_its_element": {"Ag 4d": 0.51, "Hf 5d": 0.086, "S 3p": 0.96}}, "ground_state": {"method": "r²SCAN+rVV10", "program": "our DFT code", "energy_above_hull_meV_per_atom": 208, "magnetic_order": "none"}, "notes_on_the_results": {"notes": ["Part of Hf 5d lies far down, among the s bands, which pull its lower mark down to −9.7 eV, and can pull its centre too, which comes out at −2.92 eV, so neither is given as a value.", "Within 1.5 eV of the Fermi level the density of states, per eV and atom and averaged over about 0.1 eV, is highest (2.36) at −1.45 eV. It stays above half of that from −1.68 to −1.23 eV, which reaches beyond those 1.5 eV. Within 1.5 eV of the Fermi level it is lowest (0.000) at +1.40 eV."]}, "run_times": {"this_property": ["Our DFT code, r²SCAN+rVV10 single point with density of states (8 atoms, 6×6×6 k-mesh, 11×11×11 k-mesh for the density of states): 49 s on 4 vCPUs (AMD EPYC)."]}}